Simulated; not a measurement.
{"material": "perovskite SrTiO₃ with 5 Hf for Ti in 8 formula units, with its cations in a quasi-random order, stress-free", "wanted": "its energy against competing phases", "series": ["perovskite SrTiO₃ with 5 M for Ti in 8 formula units, with its cations in a quasi-random order, stress-free: M changes", "perovskite SrTiO₃ with n times 1 Hf for Ti, with its cations in a quasi-random order, stress-free: the share changes", "perovskite ATiO₃ with 5 Hf for Ti in 8 formula units, with its cations in a quasi-random order, stress-free: A changes"], "method": "Plane-wave PAW DFT in VASP 6.6.1 (a patched build, r10), at 0 K and without spin, in a neutral periodic cell, Sr₈Ti₃Hf₅O₂₄. It has a cutoff of 600 eV, mostly the GW potentials, a correction for Pulay stress, and 8 k-points, moved a quarter of a step off Γ. Its cations' order is the one in that cell whose pair correlations are nearest to a random alloy's. The learned potential PET-MAD searched for distortions from 34 shaken starts, and PBEsol relaxed its lowest 3 minima and went on from the lowest. As the cell repeats, its remaining Ti atoms form endless sheets of sites under 4 Å apart. Each functional relaxed the atoms and the lattice itself, and went on downhill wherever a vibration at Γ was unstable, alone or with a strain, whose stiffness was taken from the learned potential. So only distortions with this cell's period were tried. Each other phase has its own search and relaxations, in a cell and on a k-mesh of its own. HSE06's energies are for the r²SCAN+rVV10 structures, as PBEsol's on a fine k-mesh plus the hybrid's change from it on a coarse one.", "definitions": "A formula unit is that of the undoped host, SrTiO₃, with its share of any added or missing atoms. Energies have no zero-point or thermal part, and no surfaces. A cell's framework is the bonds of the cations on Ti's sites, up to 1.3 times each one's mean length. The cell counts as its phase while it keeps most of the ideal framework's bonds, gains few others, and keeps roughly its shape, so it may be tilted, distorted, or rebuilt around a dopant. Coordinations are Hoppe's effective ones. Other compounds of these elements, which weren't tried, may lie lower.", "known_errors": ["These energies have no check against measurements for such oxides.", "In four cases, finer k-meshes moved these energies by up to 1.5 meV per formula unit (6% of that difference), and HSE06's by up to 4 meV (1% of that one).", "A doped cell is one arrangement, and not an average over them. So the arrangement, and the cell's shape, can decide the sign of a change, and of a trend with the share.", "The learned potential slightly favours polar forms. Of the first 135 cells that were searched again from another seed, two ended lower, by 1 and 4 meV per formula unit. "], "a_formula_unit_could_split_into": {"perovskite SrTiO₃": 0.375, "perovskite SrHfO₃": 0.625}, "its energy over the compounds into which it could split, in meV per formula unit": {"r²SCAN+rVV10": 61.8, "PBEsol": 62.3, "LDA": 69.9, "HSE06": 62.6, "methods_agree_on_the_sign": "yes"}, "each_phase_in_r²SCAN+rVV10": {"perovskite": {"space_group": "P1", "a_b_c_A": [4.018, 4.008, 4.015], "volume_per_formula_unit_A3": 64.65, "mean_bond_A_and_coordination": {"Sr": [2.72, 9.5], "Ti": [1.954, 5.6], "Hf": [2.066, 6.0]}, "framework's_bonds": {"ideal": 48, "lost": 0, "new": 0}, "largest_shift_from_an_ideal_site_A": 0.51, "HSE06_gap_eV": 4.23}, "perovskite SrTiO₃": {"space_group": "Cc", "a_b_c_A": [3.899, 3.899, 3.894], "volume_per_formula_unit_A3": 59.2, "mean_bond_A_and_coordination": {"Sr": [2.743, 11.7], "Ti": [1.949, 5.9]}, "framework's_bonds": {"ideal": 24, "lost": 0, "new": 0}, "largest_shift_from_an_ideal_site_A": 0.13, "HSE06_gap_eV": 3.49}, "perovskite SrHfO₃": {"space_group": "Pnma", "a_b_c_A": [4.078, 4.078, 4.071], "volume_per_formula_unit_A3": 67.69, "mean_bond_A_and_coordination": {"Sr": [2.687, 8.2], "Hf": [2.078, 6.0]}, "framework's_bonds": {"ideal": 24, "lost": 0, "new": 0}, "largest_shift_from_an_ideal_site_A": 0.41, "HSE06_gap_eV": 5.86}}, "run_times": ["a search with the learned potential PET-MAD, 3 runs (20 to 40 atoms): 61 to 253 s each on 16 vCPUs (AMD EPYC).", "PBEsol relaxation in VASP, 4 runs (40 atoms): 200 to 702 s each on 32 vCPUs (AMD EPYC, Intel Xeon).", "PBEsol forces on displaced atoms in VASP, 13 runs (40 atoms): 1,274 to 2,918 s each on 32 vCPUs (AMD EPYC, Intel Xeon).", "r²SCAN+rVV10 relaxation in VASP, 2 runs (40 atoms): 1,180 to 1,356 s each on 32 vCPUs (AMD EPYC).", "PBEsol permittivity and Born charges by perturbation theory in VASP, 2 runs (40 atoms): 1,182 to 1,777 s each on 32 vCPUs (AMD EPYC, Intel Xeon).", "r²SCAN+rVV10 forces on displaced atoms in VASP, 8 runs (40 atoms): 912 to 1,550 s each on 32 vCPUs (AMD EPYC, Intel Xeon).", "r²SCAN+rVV10 relaxation under constant forces in VASP, 4 runs (40 atoms): 617 to 1,576 s each on 32 vCPUs (AMD EPYC, Intel Xeon).", "r²SCAN+rVV10 levels on a fine mesh in VASP (40 atoms): 691 s on 32 vCPUs (Intel Xeon).", "PBEsol relaxation under constant forces in VASP, 2 runs (40 atoms): 284 to 416 s each on 32 vCPUs (AMD EPYC, Intel Xeon).", "PBEsol levels on a fine mesh in VASP, 2 runs (40 atoms): 748 to 931 s each on 32 vCPUs (AMD EPYC).", "LDA relaxation in VASP (40 atoms): 364 s on 32 vCPUs (AMD EPYC).", "LDA forces on displaced atoms in VASP, 6 runs (40 atoms): 333 to 1,393 s each on 32 vCPUs (AMD EPYC, Intel Xeon).", "LDA permittivity and Born charges by perturbation theory in VASP (40 atoms): 1,825 s on 32 vCPUs (Intel Xeon).", "LDA relaxation under constant forces in VASP, 2 runs (40 atoms): 206 to 431 s each on 32 vCPUs (AMD EPYC, Intel Xeon).", "LDA levels on a fine mesh in VASP (40 atoms): 669 s on 32 vCPUs (AMD EPYC).", "HSE06 single point in VASP, 3 runs (20 to 40 atoms): 371 to 1,816 s each on 32 vCPUs (AMD EPYC).", "dielectric-dependent hybrid single point in VASP (40 atoms): 1,365 s on 32 vCPUs (AMD EPYC).", "PBEsol relaxation in VASP, 4 runs (20 atoms): 121 to 316 s each on 16 vCPUs (AMD EPYC, Intel Xeon).", "PBEsol forces on displaced atoms in VASP, 4 runs (20 atoms): 451 to 1,289 s each on 16 vCPUs (AMD EPYC, Intel Xeon).", "r²SCAN+rVV10 relaxation in VASP, 3 runs (20 atoms): 293 to 1,237 s each on 16 vCPUs (AMD EPYC).", "PBEsol permittivity and Born charges by perturbation theory in VASP, 2 runs (20 atoms): 544 to 1,308 s each on 16 vCPUs (AMD EPYC).", "r²SCAN+rVV10 forces on displaced atoms in VASP, 5 runs (20 atoms): 593 to 840 s each on 16 vCPUs (AMD EPYC).", "LDA relaxation in VASP, 2 runs (20 atoms): 301 to 856 s each on 16 vCPUs (AMD EPYC).", "LDA forces on displaced atoms in VASP, 5 runs (20 atoms): 120 to 584 s each on 16 vCPUs (AMD EPYC).", "PBEsol levels on a fine mesh in VASP, 2 runs (20 atoms): 176 to 229 s each on 16 vCPUs (AMD EPYC)."]}